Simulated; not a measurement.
{"formula": "Ba3Sr2Ti5O15", "space_group": "C2/m", "property": "the gap and the moments in a hybrid functional", "method": {"name": "a hybrid functional, starting from the crystal as relaxed in r²SCAN", "program": "dft", "settings": {"hybrid": "PBE0"}, "run_in": "PBE0", "as_run": ["The DFT code calculated the crystal as relaxed in r²SCAN, with no atom moved, in PBE0, which has 25% exact exchange at every range, with the rest of exchange and correlation from PBE."], "in_general": "Bands and any moments are made self-consistent in the hybrid from the ground state's magnetic order, with atoms held and without spin–orbit coupling. The less a crystal screens, the more exact exchange it needs. In our tests against 125 nonmagnetic solids' measured gaps, HSE06 was mostly nearer where PBE0 gave under 5 eV, which averaged 0.5 too wide. PBE0 was nearer above. Beyond 6.5 eV both fell short. The DFT code gives the levels and the moments, and our own scripts find the band edges among them.", "caveats": ["The real crystal has Ba and Sr at random. This is an ordered model of it, in a supercell of five formula units, which isn't cubic."]}, "notes": ["The DFT code calculated the crystal as relaxed in r²SCAN, with no atom moved, in PBE0, which has 25% exact exchange at every range, with the rest of exchange and correlation from PBE."], "structure": {"cell": {"a": 16.79, "b": 5.602, "c": 6.861, "beta": 105.8}, "sites": [["Ba", "2a", 0, 0, 0], ["Ba", "4i", 0.4002, 0, 0.6016], ["Sr", "4i", 0.1997, 0, 0.8006], ["Ti", "2c", 0, 0, 0.5], ["Ti", "4i", 0.2011, 0, 0.2999], ["Ti", "4i", 0.3978, 0, 0.0995], ["O", "2b", 0, 0.5, 0], ["O", "4f", 0.25, 0.25, 0.5], ["O", "4i", 0.1006, 0, 0.3996], ["O", "4i", 0.2994, 0, 0.1989], ["O", "8j", 0.0523, 0.2475, 0.7002], ["O", "8j", 0.1533, 0.2504, 0.0971]], "relaxed_in": "r²SCAN", "starting_structure": "a guess, made by putting Sr on some of the Ba sites of a supercell of BaTiO3"}, "values": {"band_gap_by_PBE0_in_eV": 4.0}, "notes_on_the_results": {"notes": ["Band gap (PBE0): 4.00 eV, indirect, from the zone-boundary point k = (1, 0, −0.5) to Γ. The least direct gap is 4.13 eV, at a point near k = (0.1, 0.06, 0.11). r²SCAN's own gap is 2.20 eV, and its least direct gap is 2.32 eV. Here k is in the reciprocal axes of the conventional cell."]}, "run_times": {"this_calculation": ["PBE0 single point with band energies (25 atoms, 36 k-points, bands at 10 k-points): 52 s on 16 vCPUs (AMD EPYC)."]}}